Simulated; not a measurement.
{"formula": "Na8TiP4", "space_group": "Fd-3m", "property": "elastic stiffness", "method": {"name": "r²SCAN, from the stresses under strains of about 1% with the atoms relaxed, at 0 K", "program": "dft", "known_error": "In our tests of r²SCAN on semiconductors and insulators without moments, the bulk modulus was typically 6% from the measured one (167 crystals), and the shear modulus 4%, mostly too high (57)."}, "notes": ["The constants are the independent ones, in Voigt's notation.", "The first three moduli are a polycrystal's, as Hill's means of Reuss's and Voigt's bounds, and they give the sound speeds and the Debye temperature. The hydrostatic bulk modulus is a single crystal's, in the limit of zero pressure. The minimum conductivity is Cahill's estimate of what vibrations alone would carry in the same solid fully disordered, at high temperature, and isn't the crystal's.", "An elastically stable crystal can still have unstable vibrations.", "The remaining notes are on the crystal's structure and ground state.", "The gap in r²SCAN is typically 20 to 30% too narrow, by our tests."], "structure": {"origin_choice": 2, "cell": {"a": 13.389}, "sites": [["Na", "16c", 0, 0, 0], ["Na", "48f", 0.4044, 0.125, 0.125], ["Ti", "8a", 0.125, 0.125, 0.125], ["P", "32e", 0.229, 0.229, 0.229]], "relaxed_in": "r²SCAN", "starting_structure": "a guess, made by putting other elements into another crystal's structure, and relaxing or resizing it with learned potentials"}, "values": {"bulk_modulus_GPa": 30.3, "shear_modulus_GPa": 17.2, "young_modulus_GPa": 43.4, "poisson_ratio": 0.26, "elastically_stable": true, "elastic_constants_GPa": {"C11": 47.9, "C12": 21.5, "C44": 20.6}, "density_g_per_cm3": 1.97, "hydrostatic_bulk_modulus_GPa": 30.3, "bulk_modulus_bounds_GPa": [30.3, 30.3], "shear_modulus_bounds_GPa": [16.8, 17.6], "universal_anisotropy_index": 0.24, "bulk_over_shear_modulus": 1.76, "young_moduli_along_x_y_z_GPa": [34.6, 34.6, 34.6], "linear_compressibilities_along_x_y_z_per_TPa": [11.0, 11.0, 11.0], "longitudinal_sound_speed_km_per_s": 5.2, "transverse_sound_speed_km_per_s": 2.96, "mean_sound_speed_km_per_s": 3.29, "debye_temperature_K": 344, "minimum_lattice_thermal_conductivity_W_per_m_K": 0.76}, "ground_state": {"method": "r²SCAN", "program": "dft", "energy_above_hull_meV_per_atom": 0, "magnetic_order": "none"}, "run_times": {"this_property": ["r²SCAN relaxation in a fixed cell for the elastic constants, 3 runs (26 atoms, 3×3×3 k-mesh): from 4 s (2 steps) to 24 s (4 steps) on 16 vCPUs, summing to 51 s."]}}